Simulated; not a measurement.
{"subject": "Diffusion of Ru along the coincidence interface of Cu(111) with Ru(0001)", "series": ["Solutes and the host's own atoms diffusing along the coincidence interface of Cu(111) with Ru(0001), in which the moving element changes", "Diffusion of Ru along interfaces of Cu (fcc), in which the liner or cap changes"], "method": "Plane-wave PAW r²SCAN, at a cutoff of 450 eV, with no spin–orbit coupling, zero-point energy, tunnelling or entropy. The periodic cell has 417 sites and one defect, 15.8 Å from its images. Its size is fixed, as are the atoms at its second interface, 14.7 Å away through the Cu and 8.7 Å on the other side. The perfect crystal's cell has 108 sites, and meshes that are about as dense. A learned potential proposed the defect's forms and the hops between them, some of several atoms at once, from 4.5 Å into the Cu, where heights are negative, to 1.0 Å beyond the interface. The guest wasn't tried on the sites of the Ru or inside that, where it may lie lower. An optimiser of ours then relaxed on r²SCAN's forces the forms that might be lowest, and the forms and saddles of the lowest routes, aiming at 0.03 eV/Å, on 2 k-points and with a Gaussian smearing of 0.25 eV. It passed by those of the host's hops that the potential, corrected by the case's DFT results, put about 0.3 eV or more under their route's top. Hops in which atoms pass from site to site in a ring round the cell were left out. Each relaxed hop was traced from end to end, in steps that move no atom by more than about 1 Å, so a short one may have no points but its ends and its top. No frequencies were calculated. Each energy is a single point on 12 k-points, with a search for lower electronic states, extrapolated from a smearing of 0.15 eV. There the program solves a few k-points and interpolates to the rest, and the search's trials take a coarser mesh. The other methods are such single points on r²SCAN's deciding structures, on 12 k-points, scaled to their own volume of Cu: PBEsol (360 eV, lengths × 0.9964) and RPBE (360 eV, lengths × 1.0269). Lengths, charges and moments are r²SCAN's. A route is a chain of hops that carries Ru on without end, at least partly along the named direction, and its migration barrier is its highest point over that defect's lowest form. A guest and its vacancy or extra atom travel together, within about half the cell's width, so routes on which they part are left out. Each activation energy counts from the lowest state in its own cell, so where the interface binds the mover it can have a higher one than the crystal and still carry more. An activation energy adds the cost of forming that defect from the lowest state of Ru in the same cell, with the host's atoms taken from or given to the perfect crystal.", "known_errors": "In random cases without a gap, a second search, twice as hard and on another potential, changed the easiest direction's value by 0.03 eV on average (2% of the mean value), and by over 0.1 eV in 4 of 32, and the other direction's by 0.02 eV on average (1% of the mean value), and by over 0.1 eV in 3 of 32. In tests, mostly of metals' grain boundaries, a new search in a cell of about twice the area changed the easiest direction's value by 0.15 eV on average (8% of the mean value), and by over 0.1 eV in 7 of 12, and the other direction's by 0.13 eV on average (6% of the mean value), and by over 0.1 eV in 3 of 11. One ordered boundary or interface at 0 K isn't a real one, which is more disordered and has many routes.", "lab_check": "This sort missed its lab check, of activation energies along wires' interfaces. Differences between liners or caps were off by 0.39 eV, or 128% of their measured size. Real liners and caps are often amorphous, and ours are crystals.", "clean_interface": {"method": "r²SCAN", "surface_cells_of_wire_and_partner": [13, 12], "angle_between_their_shortest_lattice_vectors_deg": 16.1, "wire_strain_percent": 0, "partner_principal_strains_percent": [-2.7, -2.7], "wire_thickness_A": 14.7, "partner_thickness_A": 8.7, "wire_atoms_in_a_full_layer": 13, "wire_atoms_added_at_the_interface": 0, "wires_outer_layers": [{"atoms": 13, "spacing_from_the_partners_first_layer_A": 2.29}], "pairs_across_the_interface": {"Cu-Ru": {"shortest_A": 2.47, "within_3.34_A": {"pairs_per_nm2": 58.4, "mean_A": 2.85}}}, "work_of_separation_J_m2": 3.27, "work_of_parting_one_layer_within_the_wire_J_m2": 3.22, "found_by": "learned potentials' searches over translations and the number of the wire's atoms, with the lowest forms relaxed in r²SCAN. The orientation and termination were chosen, and the interface was kept sharp."}, "doubts": ["This cell has three times the area of our usual one for this interface, in which a defect can join its own image, so other movers' values in that one aren't strictly comparable."], "in_the_perfect_crystal": [{"defect": "Ru on a site", "searched": {"PET-MAD": {"starts": 5, "forms": 1}, "r²SCAN": {"forms": 1}}, "forms": [{"form": "A", "Ru": {"neighbours_A": {"Cu": [2.55, 2.55, 2.55, 2.55, 2.55, 2.56, 2.56, 2.56, 2.56, 2.56, 2.56, 2.56]}, "next_atom_beyond_those_A": 3.58, "Voronoi_volume_A3": 11.8, "from_the_nearest_Cu_site_A": 0.0, "Bader_charge_e": -0.25, "moment_muB": -0.0}, "over_the_lowest_form_eV": {"r²SCAN": 0.0}}], "lowest_form_over_the_lowest_state_of_Ru_here_eV": {"r²SCAN": 0.0, "PBEsol": 0.0, "RPBE": 0.0}}, {"defect": "Ru in place of Cu, with one Cu vacancy", "searched": {"PET-MAD": {"starts": 20, "forms": 6, "paths": 9}, "r²SCAN": {"forms": 6, "paths": 1}}, "forms": [{"form": "A", "Ru": {"neighbours_A": {"Cu": [2.54, 2.55, 2.55, 2.55, 2.55, 2.55, 2.56, 2.56, 2.56, 2.56, 2.56, 2.56]}, "next_atom_beyond_those_A": 3.56, "Voronoi_volume_A3": 11.8, "from_the_nearest_Cu_site_A": 0.02, "Bader_charge_e": -0.25, "moment_muB": -0.0}, "emptiest_Cu_site_before_it_was_emptied": {"neighbours_A": {"Cu": [2.53, 2.53, 2.53, 2.53, 2.53, 2.53, 2.53, 2.53, 2.53, 2.53, 2.53, 2.53]}, "next_atom_beyond_those_A": 3.58, "Voronoi_volume_A3": 11.4}, "nearest_atom_to_that_site_now_A": 2.48, "Ru_to_that_A": 4.36, "over_the_lowest_form_eV": {"r²SCAN": 0.0}}, {"form": "B", "Ru": {"neighbours_A": {"Cu": [2.55, 2.55, 2.55, 2.56, 2.56, 2.56, 2.56, 2.56, 2.56, 2.56, 2.56, 2.56]}, "next_atom_beyond_those_A": 3.57, "Voronoi_volume_A3": 11.8, "from_the_nearest_Cu_site_A": 0.01, "Bader_charge_e": -0.25, "moment_muB": 0.0}, "emptiest_Cu_site_before_it_was_emptied": {"neighbours_A": {"Cu": [2.53, 2.53, 2.53, 2.53, 2.53, 2.53, 2.53, 2.53, 2.53, 2.53, 2.53, 2.53]}, "next_atom_beyond_those_A": 3.58, "Voronoi_volume_A3": 11.4}, "nearest_atom_to_that_site_now_A": 2.49, "Ru_to_that_A": 5.65, "over_the_lowest_form_eV": {"r²SCAN": 0.05}}, {"form": "C", "Ru": {"neighbours_A": {"Cu": [2.55, 2.55, 2.55, 2.55, 2.56, 2.56, 2.56, 2.56, 2.56, 2.56, 2.56, 2.58]}, "next_atom_beyond_those_A": 3.57, "Voronoi_volume_A3": 11.8, "from_the_nearest_Cu_site_A": 0.01, "Bader_charge_e": -0.25, "moment_muB": -0.0}, "emptiest_Cu_site_before_it_was_emptied": {"neighbours_A": {"Cu": [2.53, 2.53, 2.53, 2.53, 2.53, 2.53, 2.53, 2.53, 2.53, 2.53, 2.53, 2.53]}, "next_atom_beyond_those_A": 3.58, "Voronoi_volume_A3": 11.4}, "nearest_atom_to_that_site_now_A": 2.46, "Ru_to_that_A": 5.04, "over_the_lowest_form_eV": {"r²SCAN": 0.1}}, {"form": "D", "Ru": {"neighbours_A": {"Cu": [2.52, 2.52, 2.52, 2.52, 2.55, 2.55, 2.57, 2.57, 2.58, 2.58, 2.58]}, "next_atom_beyond_those_A": 3.49, "Voronoi_volume_A3": 12.7, "from_the_nearest_Cu_site_A": 0.06, "Bader_charge_e": -0.23, "moment_muB": 0.0}, "emptiest_Cu_site_before_it_was_emptied": {"neighbours_A": {"Cu": [2.53, 2.53, 2.53, 2.53, 2.53, 2.53, 2.53, 2.53, 2.53, 2.53, 2.53, 2.53]}, "next_atom_beyond_those_A": 3.58, "Voronoi_volume_A3": 11.4}, "nearest_atom_to_that_site_now_A": 2.46, "Ru_to_that_A": 2.46, "over_the_lowest_form_eV": {"r²SCAN": 0.13}}], "lowest_form_over_the_lowest_state_of_Ru_here_eV": {"r²SCAN": 1.13, "PBEsol": 1.23, "RPBE": 0.98}, "main_hops": [{"hop": 1, "between_forms": ["D", "D"], "atoms_that_move_A": [["Ru", 2.4]], "Ru_at_the_top": {"neighbours_A": {"Cu": [2.41, 2.41, 2.41, 2.41, 2.73, 2.73, 2.73, 2.73]}, "next_atom_beyond_those_A": 3.28, "Voronoi_volume_A3": 14.8, "Bader_charge_e": -0.03, "moment_muB": 1.37}, "top_over_its_two_ends_eV": {"r²SCAN": [1.14, 1.14]}, "top_over_the_lowest_form_eV": {"r²SCAN": 1.26}}], "lowest_route_in_any_direction": {"hops_in_a_repeat": 5, "repeat_A": 2.53, "highest_hop": 1, "migration_barrier_eV": {"r²SCAN": 1.26, "PBEsol": 1.33, "RPBE": 1.22}}}, {"defect": "Ru as an interstitial, or on a site beside an interstitial Cu atom", "not_calculated": "The learned potential put this defect's forms, and any routes that it found, over 1 eV above another's."}], "at_the_interface": [{"defect": "Ru on a site", "searched": {"PET-MAD": {"starts": 26, "forms": 10}, "r²SCAN": {"forms": 3}}, "forms": [{"form": "A", "Ru": {"height_A": -1.0, "neighbours_A": {"Cu": [2.49, 2.57, 2.6, 2.6, 2.61, 2.62, 2.64, 2.65, 2.68], "Ru": [2.49, 2.66, 2.74]}, "next_atom_beyond_those_A": 3.55, "Voronoi_volume_A3": 12.6, "from_the_nearest_Cu_site_A": 0.12, "Bader_charge_e": -0.16, "moment_muB": -0.0}, "over_the_lowest_form_eV": {"r²SCAN": 0.0}}, {"form": "B", "Ru": {"height_A": -1.08, "neighbours_A": {"Ru": [2.35], "Cu": [2.51, 2.55, 2.55, 2.57, 2.59, 2.62, 2.64, 2.64, 2.65]}, "next_atom_beyond_those_A": 3.05, "Voronoi_volume_A3": 12.8, "from_the_nearest_Cu_site_A": 0.16, "Bader_charge_e": -0.13, "moment_muB": -0.0}, "over_the_lowest_form_eV": {"r²SCAN": 0.07}}], "lowest_form_over_the_lowest_state_of_Ru_here_eV": {"r²SCAN": 0.0, "PBEsol": 0.0, "RPBE": 0.0}}, {"defect": "Ru in place of Cu, with one Cu vacancy", "searched": {"PET-MAD": {"starts": 280, "forms": 257, "paths": 210}, "r²SCAN": {"forms": 21, "paths": 11, "further_tops_looked_at": 1}}, "forms": [{"form": "A", "Ru": {"height_A": -1.0, "neighbours_A": {"Ru": [2.5, 2.67, 2.7], "Cu": [2.51, 2.57, 2.6, 2.6, 2.61, 2.62, 2.63, 2.65, 2.68]}, "next_atom_beyond_those_A": 3.55, "Voronoi_volume_A3": 12.6, "from_the_nearest_Cu_site_A": 0.15, "Bader_charge_e": -0.15, "moment_muB": 0.0}, "emptiest_Cu_site_before_it_was_emptied": {"height_A": -1.24, "neighbours_A": {"Cu": [2.44, 2.46, 2.49, 2.51, 2.51, 2.51, 2.53, 2.59, 2.6], "Ru": [2.47]}, "next_atom_beyond_those_A": 3.17, "Voronoi_volume_A3": 12.2}, "nearest_atom_to_that_site_now_A": 2.26, "Ru_to_that_A": 4.51, "over_the_lowest_form_eV": {"r²SCAN": 0.0}}, {"form": "B", "Ru": {"height_A": -0.98, "neighbours_A": {"Ru": [2.49, 2.68, 2.69], "Cu": [2.51, 2.55, 2.59, 2.6, 2.62, 2.63, 2.66, 2.67, 2.69]}, "next_atom_beyond_those_A": 3.59, "Voronoi_volume_A3": 12.6, "from_the_nearest_Cu_site_A": 0.17, "Bader_charge_e": -0.15, "moment_muB": -0.0}, "emptiest_Cu_site_before_it_was_emptied": {"height_A": -1.24, "neighbours_A": {"Cu": [2.44, 2.46, 2.49, 2.51, 2.51, 2.51, 2.53, 2.59, 2.6], "Ru": [2.47]}, "next_atom_beyond_those_A": 3.17, "Voronoi_volume_A3": 12.2}, "nearest_atom_to_that_site_now_A": 2.24, "Ru_to_that_A": 5.06, "over_the_lowest_form_eV": {"r²SCAN": 0.06}}, {"form": "C", "Ru": {"height_A": -1.02, "neighbours_A": {"Ru": [2.49, 2.59, 2.97], "Cu": [2.5, 2.53, 2.56, 2.59, 2.61, 2.61, 2.62, 2.66, 2.72]}, "next_atom_beyond_those_A": 3.3, "Voronoi_volume_A3": 12.6, "from_the_nearest_Cu_site_A": 0.27, "Bader_charge_e": -0.16, "moment_muB": 0.0}, "emptiest_Cu_site_before_it_was_emptied": {"height_A": -1.24, "neighbours_A": {"Cu": [2.44, 2.46, 2.49, 2.51, 2.51, 2.51, 2.53, 2.59, 2.6], "Ru": [2.47]}, "next_atom_beyond_those_A": 3.17, "Voronoi_volume_A3": 12.2}, "nearest_atom_to_that_site_now_A": 2.07, "Ru_to_that_A": 4.05, "over_the_lowest_form_eV": {"r²SCAN": 0.08}}, {"form": "D", "Ru": {"height_A": -1.01, "neighbours_A": {"Ru": [2.55, 2.57, 2.7], "Cu": [2.55, 2.55, 2.57, 2.57, 2.6, 2.61, 2.68, 2.68]}, "next_atom_beyond_those_A": 3.51, "Voronoi_volume_A3": 13.6, "from_the_nearest_Cu_site_A": 0.19, "Bader_charge_e": -0.14, "moment_muB": -0.0}, "emptiest_Cu_site_before_it_was_emptied": {"height_A": -1.15, "neighbours_A": {"Cu": [2.44, 2.46, 2.47, 2.48, 2.52, 2.6, 2.6, 2.61, 2.63], "Ru": [2.51, 2.84, 3.04]}, "next_atom_beyond_those_A": 3.45, "Voronoi_volume_A3": 12.2}, "nearest_atom_to_that_site_now_A": 2.29, "Ru_to_that_A": 2.31, "over_the_lowest_form_eV": {"r²SCAN": 0.33}}, {"form": "E", "Ru": {"height_A": -1.05, "neighbours_A": {"Ru": [2.42, 2.74, 2.94], "Cu": [2.49, 2.54, 2.56, 2.58, 2.59, 2.61, 2.64, 2.66, 2.67]}, "next_atom_beyond_those_A": 3.42, "Voronoi_volume_A3": 12.6, "from_the_nearest_Cu_site_A": 0.1, "Bader_charge_e": -0.16, "moment_muB": -0.0}, "emptiest_Cu_site_before_it_was_emptied": {"height_A": -1.15, "neighbours_A": {"Cu": [2.44, 2.46, 2.47, 2.48, 2.52, 2.6, 2.6, 2.61, 2.63], "Ru": [2.51, 2.84, 3.04]}, "next_atom_beyond_those_A": 3.45, "Voronoi_volume_A3": 12.2}, "nearest_atom_to_that_site_now_A": 2.27, "Ru_to_that_A": 4.27, "over_the_lowest_form_eV": {"r²SCAN": 0.37}}, {"form": "F", "Ru": {"height_A": -1.05, "neighbours_A": {"Ru": [2.45, 2.59, 2.91], "Cu": [2.48, 2.52, 2.55, 2.6, 2.62, 2.74, 2.77, 2.78]}, "next_atom_beyond_those_A": 3.31, "Voronoi_volume_A3": 14.0, "from_the_nearest_Cu_site_A": 0.2, "Bader_charge_e": -0.11, "moment_muB": 0.24}, "emptiest_Cu_site_before_it_was_emptied": {"height_A": -1.12, "neighbours_A": {"Cu": [2.41, 2.44, 2.5, 2.53, 2.55, 2.57, 2.59, 2.6, 2.63], "Ru": [2.56, 2.68]}, "next_atom_beyond_those_A": 3.18, "Voronoi_volume_A3": 12.2}, "nearest_atom_to_that_site_now_A": 2.22, "Ru_to_that_A": 2.27, "over_the_lowest_form_eV": {"r²SCAN": 0.46}}, {"form": "G", "Ru": {"height_A": -1.01, "neighbours_A": {"Ru": [2.44, 2.6, 2.94], "Cu": [2.48, 2.51, 2.56, 2.65, 2.67, 2.75, 2.84, 2.84]}, "next_atom_beyond_those_A": 3.28, "Voronoi_volume_A3": 14.4, "from_the_nearest_Cu_site_A": 0.52, "Bader_charge_e": -0.09, "moment_muB": 0.05}, "emptiest_Cu_site_before_it_was_emptied": {"height_A": -1.08, "neighbours_A": {"Cu": [2.47, 2.47, 2.47, 2.55, 2.55, 2.55, 2.6, 2.6, 2.6], "Ru": [2.68, 2.68, 2.68]}, "next_atom_beyond_those_A": 3.63, "Voronoi_volume_A3": 12.0}, "nearest_atom_to_that_site_now_A": 2.0, "Ru_to_that_A": 2.0, "over_the_lowest_form_eV": {"r²SCAN": 0.59}}], "lowest_form_over_the_lowest_state_of_Ru_here_eV": {"r²SCAN": 0.79, "PBEsol": 0.89, "RPBE": 0.76}, "main_hops": [{"hop": 1, "between_forms": ["one that isn't listed", "one that isn't listed"], "atoms_that_move_A": [["Cu", 2.0]], "Cu_at_the_top": {"height_A": -1.07, "neighbours_A": {"Cu": [2.36, 2.4, 2.46, 2.7, 2.72, 2.92], "Ru": [2.58, 2.6]}, "next_atom_beyond_those_A": 3.06, "Voronoi_volume_A3": 15.1, "Bader_charge_e": 0.1, "moment_muB": -0.0}, "top_over_the_lowest_form_eV": {"r²SCAN": 0.86}}, {"hop": 2, "between_forms": ["E", "G"], "atoms_that_move_A": [["Cu", 2.2]], "Cu_at_the_top": {"height_A": -1.04, "neighbours_A": {"Cu": [2.36, 2.37, 2.39, 2.78, 2.85], "Ru": [2.53, 2.69, 2.75, 2.94]}, "next_atom_beyond_those_A": 3.22, "Voronoi_volume_A3": 14.6, "Bader_charge_e": 0.09, "moment_muB": -0.0}, "top_over_its_two_ends_eV": {"r²SCAN": [0.53, 0.3]}, "top_over_the_lowest_form_eV": {"r²SCAN": 0.9}}, {"hop": 3, "between_forms": ["D", "G"], "atoms_that_move_A": [["Ru", 1.83]], "Ru_at_the_top": {"height_A": -0.98, "neighbours_A": {"Cu": [2.45, 2.48, 2.48, 2.75, 2.82, 2.87, 2.95, 3.05], "Ru": [2.5, 2.57, 2.72]}, "next_atom_beyond_those_A": 3.23, "Voronoi_volume_A3": 14.1, "Bader_charge_e": -0.05, "moment_muB": 0.79}, "top_over_its_two_ends_eV": {"r²SCAN": [0.6, 0.33]}, "top_over_the_lowest_form_eV": {"r²SCAN": 0.93}}, {"hop": 4, "between_forms": ["E", "F"], "atoms_that_move_A": [["Cu", 2.6]], "Cu_at_the_top": {"height_A": -1.11, "neighbours_A": {"Cu": [2.31, 2.33, 2.34, 2.7, 2.71, 2.87], "Ru": [2.51, 2.64]}, "next_atom_beyond_those_A": 3.09, "Voronoi_volume_A3": 14.3, "Bader_charge_e": 0.07, "moment_muB": 0.0}, "top_over_its_two_ends_eV": {"r²SCAN": [0.57, 0.48]}, "top_over_the_lowest_form_eV": {"r²SCAN": 0.94}}], "lowest_route_along_[-101]": {"hops_in_a_repeat": 20, "repeat_A": {"[-101]": 6.32, "[1-21]": 6.57}, "highest_hop": 4, "migration_barrier_eV": {"r²SCAN": 0.94, "PBEsol": 0.97, "RPBE": 0.86}}, "lowest_route_along_[1-21]": {"hops_in_a_repeat": 20, "repeat_A": {"[-101]": 6.32, "[1-21]": 6.57}, "highest_hop": 4, "migration_barrier_eV": {"r²SCAN": 0.94, "PBEsol": 0.97, "RPBE": 0.86}}}, {"defect": "Ru as an interstitial, or on a site beside an interstitial Cu atom", "not_calculated": "The learned potential put this defect's forms, and any routes that it found, over 1 eV above another's."}], "result": {"in the perfect crystal": {"carried_in_r²SCAN_by": "Ru in place of Cu, with one Cu vacancy", "activation_energy_eV": {"r²SCAN": 2.39, "PBEsol": 2.56, "RPBE": 2.2}}, "along [-101]": {"carried_in_r²SCAN_by": "Ru in place of Cu, with one Cu vacancy", "activation_energy_eV": {"r²SCAN": 1.73, "PBEsol": 1.86, "RPBE": 1.62}}, "along [1-21]": {"carried_in_r²SCAN_by": "Ru in place of Cu, with one Cu vacancy", "activation_energy_eV": {"r²SCAN": 1.73, "PBEsol": 1.86, "RPBE": 1.62}}, "segregation_energy_eV_negative_if_bound": {"r²SCAN": -0.41, "PBEsol": -0.43, "RPBE": -0.4}, "easiest_top_over_the_lowest_state_in_the_perfect_crystal_eV": {"r²SCAN": 1.32, "PBEsol": 1.43, "RPBE": 1.22}, "easiest_direction_less_the_perfect_crystal_eV": {"r²SCAN": -0.66, "PBEsol": -0.7, "RPBE": -0.58}, "agreement": "The methods agree on the sign. In r²SCAN, PBEsol and RPBE the activation energy is lower along the interface. They span 0.12 eV, or 17% of the largest.", "with_the_segregation_energy_counted": {"about": "That difference plus the segregation energy is the change in the activation energy of the flux of Ru, while it's dilute and in equilibrium with the perfect crystal. A strongly bound one soon fills its sites, and then gains less.", "easiest_direction_less_the_perfect_crystal_eV": {"r²SCAN": -1.07, "PBEsol": -1.13, "RPBE": -0.98}, "agreement": "The methods agree on the sign. In r²SCAN, PBEsol and RPBE that flux has a lower activation energy along the interface. They span 0.15 eV, or 13% of the largest."}, "log10_rates": {"about": "The common logarithm of (kT/h) exp(−E/kT), per second, with that activation energy as E. The prefactor is assumed, and entropies and correlation are left out, so it may be off by a few powers of ten.", "at_100_C": {"easiest direction": {"r²SCAN": -10.5, "PBEsol": -12.2, "RPBE": -9.0, "spread": 3.2}, "perfect crystal": {"r²SCAN": -19.4, "PBEsol": -21.7, "RPBE": -16.8, "spread": 4.9}}, "at_400_C": {"easiest direction": {"r²SCAN": 0.2, "PBEsol": -0.8, "RPBE": 1.0, "spread": 1.8}, "perfect crystal": {"r²SCAN": -4.7, "PBEsol": -6.0, "RPBE": -3.3, "spread": 2.7}}}}, "structures": {"of": "Ru in place of Cu, with one Cu vacancy, at the interface, relaxed in r²SCAN", "cell_A": [[-3.7923, 15.3264, 0.0], [-11.3769, -10.9474, 0.0], [0.0, 0.0, 23.3596]], "interface_at_z_A": 11.68, "symbols": "Ru Ru Ru Ru Ru Ru Ru Ru Ru Ru Ru Ru Ru Ru Ru Ru Ru Ru Ru Ru Ru Ru Ru Ru Ru Ru Ru Ru Ru Ru Ru Ru Ru Ru Ru Ru Cu Cu Cu Cu Cu Cu Cu Cu Cu Cu Cu Cu Cu Cu Cu Cu Cu Cu Cu Cu Cu Cu Cu Cu Cu Cu Cu Cu Cu Cu Cu Cu Cu Cu Cu Cu Cu Cu Cu Ru Ru Ru Ru Ru Ru Ru Ru Ru Ru Ru Ru Ru Ru Ru Ru Ru Ru Ru Ru Ru Ru Ru Ru Ru Ru Ru Ru Ru Ru Ru Ru Ru Ru Ru Ru Ru Ru Ru Ru Ru Ru Ru Ru Ru Ru Ru Ru Ru Ru Ru Ru Ru Ru Ru Ru Ru Ru Ru Ru Ru Ru Ru Ru Ru Ru Ru Ru Ru Ru Ru Ru Ru Ru Ru Ru Ru Ru Ru Ru Ru Ru Ru Ru Ru Ru Ru Ru Ru Ru Ru Ru Ru Ru Ru Ru Ru Ru Ru Ru Ru Ru Ru Ru Ru Ru Ru Ru Cu Cu Cu Cu Cu Cu Cu Cu Cu Cu Cu Cu Cu Cu Cu Cu Cu Cu Cu Cu Cu Cu Cu Cu Cu Cu Cu Cu Cu Cu Cu Cu Cu Cu Cu Cu Cu Cu Cu Cu Cu Cu Cu Cu Cu Cu Cu Cu Cu Cu Cu Cu Cu Cu Cu Cu Cu Cu Cu Cu Cu Cu Cu Cu Cu Cu Cu Cu Cu Cu Cu Cu Cu Cu Cu Cu Cu Cu Cu Cu Cu Cu Cu Cu Cu Cu Cu Cu Cu Cu Cu Cu Cu Cu Cu Cu Cu Cu Cu Cu Cu Cu Cu Cu Cu Cu Cu Cu Cu Cu Cu Cu Cu Cu Cu Cu Cu Cu Cu Cu Cu Cu Cu Cu Cu Cu Cu Cu Cu Cu Cu Cu Cu Cu Cu Cu Cu Cu Cu Cu Cu Cu Cu Cu Cu Cu Cu Cu Cu Cu Cu Cu Cu Cu Cu Cu Cu Cu Cu Cu Cu Cu Cu Cu Cu Cu Cu Cu Cu Cu Cu Cu Cu Cu Cu Cu Cu Cu Cu Cu Cu Cu Cu Cu Cu Cu Cu Cu Cu Cu Cu Cu Cu Cu Cu Cu Cu Cu Cu Cu Cu Cu Cu Cu Cu Cu Cu Cu Cu Cu Cu Cu Cu Cu Cu Cu Cu Cu Cu Cu Cu Cu Cu Cu Cu Cu Cu Cu Cu Cu Cu Cu Ru", "lowest_form_A": [[-15.15, 4.38, 19.22], [-3.14, 3.22, 19.2], [-2.56, 0.69, 19.21], [-8.22, 4.76, 19.21], [-5.67, 4.04, 19.2], [-5.11, 1.44, 19.2], [-10.78, 5.44, 19.21], [-7.6, 2.21, 19.21], [-6.98, -0.37, 19.22], [-12.61, 3.62, 19.21], [-10.09, 2.89, 19.21], [-9.49, 0.32, 19.22], [-6.3, 6.56, 19.22], [5.71, 5.42, 19.2], [6.29, 2.88, 19.21], [0.62, 6.95, 19.21], [3.18, 6.23, 19.2], [3.74, 3.63, 19.2], [-1.93, 7.63, 19.21], [1.25, 4.4, 19.21], [1.86, 1.82, 19.22], [-3.76, 5.81, 19.21], [-1.25, 5.08, 19.21], [-0.64, 2.51, 19.22], [-12.62, 13.13, 19.22], [-0.62, 11.98, 19.2], [-0.04, 9.44, 19.21], [-5.7, 13.52, 19.21], [-3.14, 12.8, 19.2], [-2.58, 10.2, 19.2], [-8.25, 14.2, 19.21], [-5.07, 10.97, 19.21], [-4.46, 8.39, 19.22], [-10.09, 12.38, 19.21], [-7.57, 11.64, 19.21], [-6.96, 9.08, 19.22], [-2.05, 1.56, 21.5], [-12.31, 1.55, 21.6], [-13.63, 3.63, 21.5], [-8.44, -0.75, 21.44], [-9.72, 1.51, 21.48], [-11.02, 3.68, 21.46], [-5.84, -0.76, 21.48], [-7.1, 1.33, 21.5], [-8.45, 3.56, 21.46], [-3.31, -0.72, 21.46], [-4.51, 1.46, 21.6], [-5.96, 3.51, 21.6], [-7.22, 5.77, 21.48], [6.8, 3.75, 21.5], [-3.46, 3.74, 21.6], [-4.78, 5.82, 21.5], [0.41, 1.44, 21.44], [-0.87, 3.7, 21.48], [-2.17, 5.87, 21.46], [3.01, 1.43, 21.48], [1.75, 3.52, 21.5], [0.4, 5.75, 21.46], [5.54, 1.46, 21.46], [4.34, 3.64, 21.6], [2.89, 5.7, 21.6], [1.63, 7.96, 21.48], [0.48, 10.32, 21.5], [-9.78, 10.31, 21.6], [-11.1, 12.38, 21.5], [-5.91, 8.01, 21.44], [-7.19, 10.26, 21.48], [-8.49, 12.44, 21.46], [-3.31, 8.0, 21.48], [-4.57, 10.09, 21.5], [-5.92, 12.32, 21.46], [-0.78, 8.03, 21.46], [-1.98, 10.21, 21.6], [-3.43, 12.26, 21.6], [-4.69, 14.53, 21.48], [-1.04, 1.07, 12.82], [-4.24, 4.38, 12.84], [-3.57, 1.83, 12.83], [-9.23, 5.85, 12.83], [-6.71, 5.07, 12.83], [-6.11, 2.51, 12.83], [-5.47, 0.01, 12.82], [-8.64, 3.28, 12.72], [-8.05, 0.7, 12.81], [-7.38, -1.81, 12.82], [-11.2, 4.06, 12.81], [-10.55, 1.48, 12.81], [-6.32, 6.55, 14.95], [-3.17, 3.27, 14.96], [-2.54, 0.72, 14.95], [-8.22, 4.73, 14.9], [-5.69, 3.99, 14.96], [-5.06, 1.45, 14.96], [-10.75, 5.47, 14.92], [-7.6, 2.18, 14.91], [-6.96, -0.37, 14.94], [-12.65, 3.63, 14.94], [-10.12, 2.92, 14.88], [-9.49, 0.36, 14.94], [-1.06, 1.08, 17.1], [-4.21, 4.36, 17.11], [-3.59, 1.8, 17.12], [-9.28, 5.81, 17.07], [-6.75, 5.1, 17.1], [-6.13, 2.55, 17.11], [-5.49, -0.02, 17.1], [-8.65, 3.28, 17.06], [-8.02, 0.73, 17.09], [-13.69, 4.73, 17.1], [-11.16, 4.0, 17.08], [-10.54, 1.45, 17.1], [7.81, 3.26, 12.82], [4.61, 6.57, 12.83], [5.28, 4.02, 12.83], [-0.38, 8.04, 12.83], [2.12, 7.26, 12.83], [2.73, 4.69, 12.83], [3.38, 2.2, 12.83], [0.19, 5.44, 12.84], [0.81, 2.89, 12.82], [1.47, 0.38, 12.82], [-2.34, 6.24, 12.83], [-1.73, 3.66, 12.83], [2.53, 8.74, 14.94], [5.68, 5.46, 14.96], [6.32, 2.91, 14.95], [0.63, 6.92, 14.92], [3.16, 6.18, 14.96], [3.79, 3.64, 14.96], [-1.9, 7.66, 14.93], [1.26, 4.36, 14.94], [1.89, 1.82, 14.94], [-3.8, 5.83, 14.94], [-1.28, 5.1, 14.92], [-0.65, 2.54, 14.94], [7.79, 3.26, 17.1], [4.64, 6.56, 17.11], [5.26, 3.99, 17.12], [-0.43, 8.01, 17.07], [2.1, 7.29, 17.1], [2.73, 4.74, 17.11], [3.36, 2.17, 17.1], [0.2, 5.47, 17.08], [0.83, 2.91, 17.1], [-4.84, 6.92, 17.1], [-2.31, 6.19, 17.08], [-1.69, 3.64, 17.1], [1.5, 9.83, 12.82], [-1.74, 13.15, 12.8], [-1.04, 10.58, 12.81], [-6.7, 14.59, 12.84], [-4.21, 13.82, 12.84], [-3.6, 11.26, 12.84], [-2.93, 8.77, 12.82], [-6.13, 12.0, 12.84], [-5.51, 9.46, 12.82], [-4.84, 6.94, 12.82], [-8.66, 12.8, 12.83], [-8.05, 10.22, 12.83], [-3.79, 15.31, 14.94], [-0.64, 12.03, 14.95], [-0.0, 9.48, 14.95], [-5.69, 13.48, 14.92], [-3.16, 12.75, 14.96], [-2.52, 10.21, 14.95], [-8.22, 14.23, 14.92], [-5.06, 10.93, 14.94], [-4.43, 8.39, 14.94], [-10.12, 12.4, 14.94], [-7.6, 11.66, 14.92], [-6.96, 9.11, 14.94], [1.47, 9.84, 17.11], [-1.68, 13.12, 17.12], [-1.06, 10.56, 17.12], [-6.75, 14.57, 17.08], [-4.22, 13.85, 17.1], [-3.59, 11.3, 17.12], [-2.96, 8.74, 17.1], [-6.12, 12.03, 17.08], [-5.49, 9.48, 17.1], [-11.17, 13.49, 17.1], [-8.64, 12.76, 17.08], [-8.01, 10.2, 17.1], [-0.84, 0.68, 0.18], [-10.98, 0.71, 0.23], [-12.25, 2.93, 0.24], [-7.17, -1.47, 0.18], [-8.46, 0.68, 0.18], [-9.73, 2.89, 0.2], [-10.95, 5.09, 0.2], [-5.89, 0.69, 0.23], [-7.21, 2.84, 0.24], [-8.43, 5.04, 0.2], [-3.33, 0.68, 0.24], [-4.65, 2.88, 0.28], [-5.92, 5.06, 0.23], [-14.75, 4.32, 2.26], [-9.71, -0.07, 2.27], [-10.98, 2.14, 2.28], [-12.23, 4.34, 2.28], [-7.19, -0.05, 2.27], [-8.47, 2.12, 2.28], [-9.71, 4.32, 2.27], [-4.64, -0.05, 2.28], [-5.93, 2.13, 2.31], [-7.18, 4.31, 2.28], [-2.11, -0.07, 2.27], [-3.38, 2.13, 2.3], [-4.65, 4.33, 2.31], [-10.98, 3.58, 4.34], [-5.93, -0.79, 4.34], [-7.2, 1.39, 4.36], [-8.45, 3.57, 4.34], [-3.39, -0.81, 4.33], [-4.66, 1.38, 4.36], [-5.92, 3.58, 4.37], [-7.18, 5.76, 4.35], [-2.12, 1.37, 4.34], [-12.24, 1.38, 4.35], [-13.5, 3.58, 4.35], [-8.46, -0.8, 4.35], [-9.72, 1.38, 4.35], [-9.72, 2.82, 6.4], [-10.99, 5.02, 6.4], [-5.95, 0.65, 6.42], [-7.2, 2.84, 6.43], [-8.45, 5.02, 6.4], [-3.41, 0.63, 6.4], [-4.67, 2.82, 6.42], [-5.92, 5.02, 6.43], [-0.86, 0.62, 6.41], [-10.99, 0.61, 6.42], [-12.24, 2.82, 6.41], [-7.2, -1.54, 6.42], [-8.48, 0.63, 6.43], [-8.46, 2.1, 8.5], [-9.7, 4.27, 8.42], [-4.72, -0.1, 8.45], [-5.95, 2.11, 8.5], [-7.21, 4.29, 8.5], [-2.17, -0.11, 8.45], [-3.43, 2.06, 8.48], [-4.67, 4.26, 8.51], [-14.75, 4.27, 8.5], [-9.74, -0.16, 8.51], [-10.96, 2.04, 8.46], [-12.21, 4.24, 8.5], [-7.22, -0.09, 8.52], [-7.35, 5.77, 10.54], [-9.56, 1.26, 10.53], [-13.5, 3.51, 10.56], [-5.99, -0.96, 10.56], [-10.72, 3.41, 10.48], [-3.55, -0.88, 10.45], [-7.14, 1.41, 10.56], [-4.74, 1.33, 10.58], [-2.22, 1.35, 10.56], [-6.01, 3.63, 10.58], [-8.45, -0.88, 10.59], [8.01, 2.87, 0.18], [-2.13, 2.9, 0.23], [-3.4, 5.12, 0.24], [1.68, 0.71, 0.18], [0.39, 2.87, 0.18], [-0.88, 5.08, 0.19], [-2.1, 7.28, 0.2], [2.96, 2.88, 0.22], [1.64, 5.03, 0.23], [0.42, 7.23, 0.19], [5.52, 2.87, 0.24], [4.2, 5.07, 0.28], [2.93, 7.25, 0.22], [-5.91, 6.51, 2.27], [-0.86, 2.12, 2.26], [-2.13, 4.32, 2.28], [-3.39, 6.53, 2.28], [1.66, 2.14, 2.26], [0.38, 4.31, 2.27], [-0.86, 6.51, 2.26], [4.2, 2.14, 2.28], [2.92, 4.32, 2.3], [1.67, 6.5, 2.28], [6.74, 2.12, 2.28], [5.46, 4.32, 2.3], [4.2, 6.52, 2.3], [-2.14, 5.76, 4.34], [2.92, 1.39, 4.34], [1.65, 3.57, 4.34], [0.39, 5.76, 4.32], [5.46, 1.38, 4.34], [4.18, 3.58, 4.35], [2.93, 5.77, 4.35], [1.67, 7.95, 4.34], [6.72, 3.56, 4.34], [-3.39, 3.57, 4.36], [-4.66, 5.77, 4.36], [0.4, 1.38, 4.34], [-0.87, 3.56, 4.33], [-0.88, 4.99, 6.38], [-2.15, 7.2, 6.39], [2.91, 2.84, 6.41], [1.65, 5.01, 6.39], [0.39, 7.19, 6.38], [5.44, 2.83, 6.4], [4.18, 5.02, 6.42], [2.94, 7.21, 6.4], [7.98, 2.82, 6.41], [-2.14, 2.79, 6.41], [-3.4, 5.0, 6.42], [1.67, 0.63, 6.43], [0.39, 2.8, 6.41], [0.4, 4.25, 8.44], [-0.9, 6.42, 8.4], [4.14, 2.09, 8.46], [2.92, 4.29, 8.48], [1.68, 6.48, 8.42], [6.68, 2.09, 8.45], [5.42, 4.26, 8.48], [4.21, 6.46, 8.49], [-5.94, 6.46, 8.52], [-0.88, 2.04, 8.49], [-2.14, 4.2, 8.45], [-3.42, 6.43, 8.48], [1.65, 2.08, 8.51], [1.57, 7.96, 10.5], [-3.4, 3.47, 10.59], [-0.74, 3.5, 10.53], [-4.72, 5.67, 10.58], [2.89, 1.22, 10.56], [-2.11, 5.55, 10.47], [5.34, 1.29, 10.44], [1.73, 3.58, 10.55], [4.13, 3.51, 10.58], [0.43, 5.77, 10.4], [6.64, 3.52, 10.56], [2.93, 5.8, 10.56], [0.41, 1.34, 10.6], [1.69, 9.44, 0.18], [-8.45, 9.47, 0.22], [-9.72, 11.69, 0.24], [-4.64, 7.28, 0.18], [-5.93, 9.44, 0.18], [-7.2, 11.65, 0.19], [-8.42, 13.85, 0.2], [-3.36, 9.44, 0.22], [-4.68, 11.6, 0.23], [-5.9, 13.8, 0.19], [-0.81, 9.44, 0.24], [-2.12, 11.64, 0.28], [-3.39, 13.81, 0.22], [-12.23, 13.08, 2.27], [-7.18, 8.69, 2.26], [-8.46, 10.9, 2.28], [-9.71, 13.11, 2.28], [-4.66, 8.71, 2.27], [-5.94, 10.88, 2.27], [-7.18, 13.08, 2.26], [-2.12, 8.7, 2.28], [-3.4, 10.89, 2.3], [-4.65, 13.07, 2.28], [0.42, 8.69, 2.27], [-0.86, 10.88, 2.3], [-2.12, 13.09, 2.3], [-8.45, 12.34, 4.33], [-3.4, 7.96, 4.35], [-4.67, 10.14, 4.34], [-5.92, 12.33, 4.33], [-0.87, 7.95, 4.33], [-2.14, 10.14, 4.35], [-3.39, 12.33, 4.35], [-4.65, 14.52, 4.33], [0.4, 10.13, 4.35], [-9.72, 10.14, 4.35], [-10.98, 12.34, 4.35], [-5.92, 7.95, 4.34], [-7.2, 10.13, 4.33], [-7.2, 11.58, 6.38], [-8.47, 13.78, 6.38], [-3.42, 9.41, 6.42], [-4.66, 11.59, 6.4], [-5.92, 13.78, 6.38], [-0.89, 9.38, 6.4], [-2.14, 11.58, 6.42], [-3.38, 13.78, 6.41], [1.65, 9.38, 6.42], [-8.46, 9.38, 6.4], [-9.72, 11.59, 6.41], [-4.67, 7.21, 6.43], [-5.94, 9.39, 6.41], [-5.92, 10.85, 8.44], [-7.21, 13.03, 8.4], [-2.2, 8.64, 8.46], [-3.41, 10.87, 8.49], [-4.64, 13.07, 8.43], [0.35, 8.62, 8.44], [-0.9, 10.81, 8.48], [-2.1, 13.02, 8.49], [-12.24, 13.03, 8.49], [-7.21, 8.63, 8.49], [-8.44, 10.8, 8.44], [-9.72, 13.02, 8.47], [-4.69, 8.65, 8.51], [-4.76, 14.6, 10.53], [-9.67, 10.05, 10.59], [-7.06, 10.09, 10.53], [-10.98, 12.24, 10.57], [-3.48, 7.79, 10.56], [-8.4, 12.16, 10.46], [-1.04, 7.79, 10.46], [-4.61, 10.16, 10.55], [-2.21, 10.05, 10.57], [-5.89, 12.4, 10.42], [0.29, 9.97, 10.56], [-3.41, 12.4, 10.57], [-5.95, 7.9, 10.6], [-12.15, 1.29, 10.68]], "top_of_the_easiest_route_A": [[-15.15, 4.38, 19.22], [-3.14, 3.22, 19.2], [-2.56, 0.69, 19.21], [-8.22, 4.76, 19.21], [-5.67, 4.04, 19.2], [-5.11, 1.44, 19.2], [-10.78, 5.44, 19.21], [-7.6, 2.21, 19.21], [-6.98, -0.37, 19.22], [-12.61, 3.62, 19.21], [-10.09, 2.89, 19.21], [-9.49, 0.32, 19.22], [-6.3, 6.56, 19.22], [5.71, 5.42, 19.2], [6.29, 2.88, 19.21], [0.62, 6.95, 19.21], [3.18, 6.23, 19.2], [3.74, 3.63, 19.2], [-1.93, 7.63, 19.21], [1.25, 4.4, 19.21], [1.86, 1.82, 19.22], [-3.76, 5.81, 19.21], [-1.25, 5.08, 19.21], [-0.64, 2.51, 19.22], [-12.62, 13.13, 19.22], [-0.62, 11.98, 19.2], [-0.04, 9.44, 19.21], [-5.7, 13.52, 19.21], [-3.14, 12.8, 19.2], [-2.58, 10.2, 19.2], [-8.25, 14.2, 19.21], [-5.07, 10.97, 19.21], [-4.46, 8.39, 19.22], [-10.09, 12.38, 19.21], [-7.57, 11.64, 19.21], [-6.96, 9.08, 19.22], [-2.05, 1.56, 21.5], [-12.31, 1.55, 21.6], [-13.63, 3.63, 21.5], [-8.44, -0.75, 21.44], [-9.72, 1.51, 21.48], [-11.02, 3.68, 21.46], [-5.84, -0.76, 21.48], [-7.1, 1.33, 21.5], [-8.45, 3.56, 21.46], [-3.31, -0.72, 21.46], [-4.51, 1.46, 21.6], [-5.96, 3.51, 21.6], [-7.22, 5.77, 21.48], [6.8, 3.75, 21.5], [-3.46, 3.74, 21.6], [-4.78, 5.82, 21.5], [0.41, 1.44, 21.44], [-0.87, 3.7, 21.48], [-2.17, 5.87, 21.46], [3.01, 1.43, 21.48], [1.75, 3.52, 21.5], [0.4, 5.75, 21.46], [5.54, 1.46, 21.46], [4.34, 3.64, 21.6], [2.89, 5.7, 21.6], [1.63, 7.96, 21.48], [0.48, 10.32, 21.5], [-9.78, 10.31, 21.6], [-11.1, 12.38, 21.5], [-5.91, 8.01, 21.44], [-7.19, 10.26, 21.48], [-8.49, 12.44, 21.46], [-3.31, 8.0, 21.48], [-4.57, 10.09, 21.5], [-5.92, 12.32, 21.46], [-0.78, 8.03, 21.46], [-1.98, 10.21, 21.6], [-3.43, 12.26, 21.6], [-4.69, 14.53, 21.48], [-1.04, 1.08, 12.82], [-4.25, 4.38, 12.84], [-3.57, 1.83, 12.83], [-9.23, 5.84, 12.82], [-6.76, 5.06, 12.76], [-6.12, 2.52, 12.83], [-5.47, 0.01, 12.82], [-8.67, 3.23, 12.83], [-8.04, 0.7, 12.82], [-7.38, -1.81, 12.81], [-11.2, 4.04, 12.84], [-10.58, 1.46, 12.83], [-6.33, 6.55, 14.92], [-3.17, 3.27, 14.97], [-2.54, 0.72, 14.95], [-8.21, 4.73, 14.91], [-5.69, 3.99, 14.97], [-5.06, 1.46, 14.96], [-10.75, 5.47, 14.93], [-7.59, 2.18, 14.93], [-6.96, -0.37, 14.94], [-12.65, 3.63, 14.94], [-10.13, 2.91, 14.92], [-9.5, 0.35, 14.94], [-1.06, 1.08, 17.1], [-4.21, 4.37, 17.12], [-3.59, 1.8, 17.12], [-9.28, 5.82, 17.07], [-6.75, 5.1, 17.09], [-6.13, 2.55, 17.12], [-5.49, -0.02, 17.1], [-8.65, 3.28, 17.08], [-8.02, 0.72, 17.1], [-13.7, 4.73, 17.1], [-11.16, 4.0, 17.08], [-10.54, 1.44, 17.1], [7.77, 3.27, 12.7], [4.6, 6.57, 12.84], [5.28, 4.02, 12.82], [-0.4, 8.02, 12.84], [2.11, 7.25, 12.83], [2.73, 4.7, 12.83], [3.39, 2.19, 12.82], [0.18, 5.43, 12.84], [0.81, 2.89, 12.81], [1.47, 0.37, 12.81], [-2.36, 6.24, 12.83], [-1.73, 3.66, 12.83], [2.52, 8.74, 14.94], [5.69, 5.46, 14.95], [6.32, 2.91, 14.92], [0.63, 6.92, 14.92], [3.16, 6.18, 14.96], [3.79, 3.64, 14.94], [-1.9, 7.66, 14.92], [1.26, 4.36, 14.93], [1.89, 1.82, 14.94], [-3.81, 5.82, 14.94], [-1.28, 5.1, 14.92], [-0.65, 2.54, 14.94], [7.78, 3.26, 17.09], [4.64, 6.55, 17.11], [5.26, 3.99, 17.11], [-0.43, 8.01, 17.08], [2.1, 7.28, 17.1], [2.73, 4.74, 17.11], [3.36, 2.18, 17.1], [0.2, 5.46, 17.08], [0.83, 2.91, 17.1], [-4.85, 6.92, 17.1], [-2.32, 6.19, 17.07], [-1.69, 3.64, 17.1], [1.49, 9.83, 12.82], [-1.72, 13.13, 12.83], [-1.04, 10.58, 12.83], [-6.7, 14.6, 12.84], [-4.21, 13.82, 12.83], [-3.61, 11.26, 12.83], [-2.95, 8.77, 12.83], [-6.14, 12.01, 12.85], [-5.52, 9.46, 12.83], [-4.85, 6.94, 12.82], [-8.67, 12.81, 12.81], [-8.04, 10.23, 12.82], [-3.8, 15.31, 14.94], [-0.65, 12.02, 14.96], [-0.01, 9.48, 14.94], [-5.69, 13.49, 14.92], [-3.16, 12.75, 14.96], [-2.54, 10.21, 14.96], [-8.22, 14.23, 14.92], [-5.07, 10.93, 14.94], [-4.44, 8.38, 14.93], [-10.12, 12.4, 14.94], [-7.6, 11.67, 14.94], [-6.97, 9.12, 14.96], [1.46, 9.83, 17.1], [-1.68, 13.12, 17.12], [-1.06, 10.56, 17.12], [-6.75, 14.58, 17.08], [-4.22, 13.86, 17.1], [-3.6, 11.3, 17.12], [-2.96, 8.74, 17.09], [-6.12, 12.04, 17.08], [-5.49, 9.48, 17.11], [-11.17, 13.49, 17.1], [-8.64, 12.76, 17.08], [-8.01, 10.2, 17.1], [-0.83, 0.68, 0.18], [-10.96, 0.71, 0.22], [-12.24, 2.93, 0.24], [-7.16, -1.48, 0.18], [-8.45, 0.68, 0.18], [-9.72, 2.89, 0.19], [-10.94, 5.09, 0.19], [-5.88, 0.69, 0.23], [-7.2, 2.84, 0.23], [-8.42, 5.04, 0.19], [-3.32, 0.68, 0.24], [-4.64, 2.88, 0.28], [-5.91, 5.06, 0.22], [-14.74, 4.33, 2.27], [-9.69, -0.07, 2.27], [-10.96, 2.14, 2.28], [-12.22, 4.35, 2.28], [-7.17, -0.05, 2.27], [-8.45, 2.12, 2.27], [-9.69, 4.32, 2.26], [-4.63, -0.05, 2.29], [-5.91, 2.13, 2.3], [-7.16, 4.31, 2.27], [-2.09, -0.07, 2.28], [-3.37, 2.13, 2.3], [-4.64, 4.33, 2.3], [-10.96, 3.58, 4.33], [-5.89, -0.79, 4.36], [-7.17, 1.38, 4.35], [-8.43, 3.57, 4.32], [-3.37, -0.8, 4.34], [-4.64, 1.39, 4.36], [-5.9, 3.58, 4.35], [-7.15, 5.76, 4.31], [-2.1, 1.38, 4.34], [-12.22, 1.38, 4.35], [-13.48, 3.58, 4.35], [-8.41, -0.8, 4.35], [-9.69, 1.37, 4.34], [-9.69, 2.82, 6.38], [-10.97, 5.03, 6.38], [-5.91, 0.66, 6.42], [-7.16, 2.84, 6.4], [-8.43, 5.01, 6.36], [-3.38, 0.64, 6.41], [-4.63, 2.84, 6.42], [-5.87, 5.02, 6.4], [-0.85, 0.63, 6.42], [-10.95, 0.62, 6.41], [-12.21, 2.83, 6.4], [-7.14, -1.54, 6.44], [-8.42, 0.63, 6.42], [-8.41, 2.11, 8.45], [-9.71, 4.27, 8.39], [-4.68, -0.1, 8.47], [-5.9, 2.13, 8.49], [-7.14, 4.34, 8.44], [-2.15, -0.12, 8.47], [-3.4, 2.07, 8.49], [-4.6, 4.28, 8.49], [-14.74, 4.28, 8.5], [-9.68, -0.11, 8.5], [-10.94, 2.05, 8.45], [-12.22, 4.27, 8.46], [-7.16, -0.09, 8.52], [-12.17, 1.32, 10.58], [-9.56, 1.37, 10.54], [-13.48, 3.51, 10.56], [-5.96, -0.96, 10.56], [-10.9, 3.43, 10.46], [-3.54, -1.0, 10.47], [-7.11, 1.44, 10.56], [-4.7, 1.32, 10.58], [-8.39, 3.68, 10.42], [-2.21, 1.33, 10.56], [-5.92, 3.7, 10.57], [-8.43, -0.81, 10.6], [8.02, 2.87, 0.18], [-2.12, 2.9, 0.22], [-3.39, 5.12, 0.24], [1.69, 0.72, 0.18], [0.4, 2.87, 0.18], [-0.87, 5.08, 0.19], [-2.09, 7.28, 0.19], [2.96, 2.88, 0.22], [1.65, 5.03, 0.24], [0.43, 7.23, 0.19], [5.52, 2.87, 0.23], [4.21, 5.07, 0.28], [2.94, 7.25, 0.22], [-5.89, 6.52, 2.26], [-0.85, 2.12, 2.26], [-2.12, 4.33, 2.28], [-3.37, 6.54, 2.27], [1.67, 2.14, 2.27], [0.4, 4.32, 2.27], [-0.84, 6.52, 2.26], [4.22, 2.14, 2.28], [2.94, 4.32, 2.3], [1.69, 6.5, 2.28], [6.76, 2.12, 2.26], [5.48, 4.32, 2.3], [4.21, 6.52, 2.31], [-2.11, 5.77, 4.33], [2.94, 1.4, 4.34], [1.67, 3.58, 4.34], [0.42, 5.76, 4.33], [5.48, 1.39, 4.32], [4.2, 3.58, 4.35], [2.95, 5.77, 4.36], [1.7, 7.95, 4.33], [6.74, 3.56, 4.33], [-3.37, 3.58, 4.35], [-4.63, 5.78, 4.34], [0.42, 1.38, 4.34], [-0.85, 3.57, 4.33], [-0.84, 5.01, 6.38], [-2.1, 7.22, 6.37], [2.92, 2.85, 6.41], [1.69, 5.03, 6.4], [0.43, 7.22, 6.37], [5.46, 2.83, 6.39], [4.22, 5.01, 6.44], [2.98, 7.22, 6.41], [8.02, 2.79, 6.37], [-2.11, 2.81, 6.41], [-3.36, 5.02, 6.4], [1.68, 0.65, 6.42], [0.4, 2.82, 6.42], [0.43, 4.29, 8.45], [-0.84, 6.47, 8.39], [4.15, 2.1, 8.44], [2.96, 4.31, 8.49], [1.71, 6.52, 8.43], [6.69, 2.07, 8.4], [5.5, 4.22, 8.56], [4.23, 6.46, 8.49], [-5.86, 6.46, 8.5], [-0.86, 2.06, 8.5], [-2.09, 4.23, 8.45], [-3.34, 6.45, 8.45], [1.66, 2.1, 8.5], [1.62, 8.06, 10.52], [-3.34, 3.49, 10.59], [-0.72, 3.52, 10.53], [-4.58, 5.7, 10.56], [2.88, 1.25, 10.54], [-2.01, 5.6, 10.46], [5.32, 1.34, 10.42], [1.73, 3.6, 10.56], [4.14, 3.49, 10.58], [0.47, 5.84, 10.42], [7.47, 4.8, 10.57], [2.9, 5.84, 10.57], [0.41, 1.37, 10.6], [1.7, 9.44, 0.18], [-8.44, 9.47, 0.23], [-9.71, 11.69, 0.24], [-4.63, 7.29, 0.18], [-5.92, 9.44, 0.18], [-7.19, 11.65, 0.2], [-8.41, 13.85, 0.2], [-3.35, 9.45, 0.22], [-4.67, 11.6, 0.24], [-5.9, 13.8, 0.2], [-0.79, 9.44, 0.23], [-2.11, 11.64, 0.28], [-3.38, 13.81, 0.23], [-12.21, 13.08, 2.27], [-7.17, 8.7, 2.26], [-8.44, 10.9, 2.29], [-9.69, 13.1, 2.28], [-4.64, 8.72, 2.26], [-5.92, 10.88, 2.27], [-7.16, 13.08, 2.27], [-2.1, 8.71, 2.27], [-3.38, 10.89, 2.3], [-4.64, 13.07, 2.28], [0.44, 8.69, 2.27], [-0.83, 10.89, 2.3], [-2.11, 13.09, 2.3], [-8.42, 12.34, 4.35], [-3.37, 7.97, 4.33], [-4.64, 10.15, 4.34], [-5.9, 12.33, 4.34], [-0.84, 7.96, 4.32], [-2.1, 10.15, 4.35], [-3.37, 12.34, 4.36], [-4.63, 14.52, 4.34], [0.43, 10.14, 4.34], [-9.69, 10.14, 4.36], [-10.94, 12.34, 4.36], [-5.9, 7.95, 4.33], [-7.17, 10.14, 4.34], [-7.17, 11.56, 6.41], [-8.42, 13.78, 6.42], [-3.37, 9.42, 6.4], [-4.65, 11.59, 6.42], [-5.9, 13.77, 6.4], [-0.84, 9.4, 6.39], [-2.11, 11.59, 6.42], [-3.36, 13.78, 6.41], [1.71, 9.39, 6.41], [-8.43, 9.36, 6.4], [-9.67, 11.58, 6.43], [-4.62, 7.22, 6.41], [-5.89, 9.39, 6.4], [-5.94, 10.8, 8.54], [-7.16, 12.97, 8.44], [-2.12, 8.68, 8.43], [-3.39, 10.88, 8.49], [-4.61, 13.06, 8.44], [0.42, 8.68, 8.43], [-0.86, 10.84, 8.48], [-2.08, 13.04, 8.48], [-12.17, 13.05, 8.5], [-7.11, 8.55, 8.39], [-8.42, 10.72, 8.47], [-9.64, 12.98, 8.53], [-4.6, 8.67, 8.48], [-4.71, 14.62, 10.52], [-9.85, 10.04, 10.59], [-10.94, 12.27, 10.58], [-3.31, 7.8, 10.54], [-8.14, 11.84, 10.57], [-0.91, 7.91, 10.42], [-4.6, 10.18, 10.58], [-2.17, 10.09, 10.57], [-5.76, 12.4, 10.46], [0.36, 10.14, 10.55], [-3.32, 12.39, 10.58], [-5.7, 7.98, 10.57], [-7.34, 6.11, 10.62]]}, "run_times": ["search for forms and paths on the learned potential PET-MAD, 8 runs (107 to 417 atoms): 3 to 2,925 s each on 8 vCPUs (AMD EPYC, Intel Xeon).", "search for forms and paths on the learned potential PET-MAD, 2 runs (416 to 418 atoms): 2,563 to 8,213 s each on 60 vCPUs (Intel Xeon).", "force constants on the learned potential PET-MAD, from which DFT's optimiser starts, 33 runs (416 to 417 atoms): 64 to 159 s each on 32 vCPUs (AMD EPYC, Intel Xeon).", "r²SCAN relaxations of forms, paths and saddles in the DFT code, 33 runs (416 to 417 atoms): 70 to 437 s each on one H100.", "search for forms and paths on the learned potential PET-MAD, 6 runs (416 to 417 atoms): 2 to 135 s each on 32 vCPUs (AMD EPYC, Intel Xeon).", "r²SCAN single point, with a search for lower electronic states, in the DFT code, 20 runs (107 to 417 atoms): 31 to 313 s each on one H100.", "PBEsol stresses of the perfect crystal, for its lattice, in the DFT code (1 atoms): 4 s on 16 vCPUs (AMD EPYC).", "PBEsol single point, with a search for lower electronic states, in the DFT code, 9 runs (107 to 417 atoms): 20 to 86 s each on one H100.", "RPBE stresses of the perfect crystal, for its lattice, in the DFT code (1 atoms): 5 s on 16 vCPUs (AMD EPYC).", "RPBE single point, with a search for lower electronic states, in the DFT code, 9 runs (107 to 417 atoms): 22 to 338 s each on one H100.", "r²SCAN relaxations of forms, paths and saddles in the DFT code, 7 runs (107 to 108 atoms): 572 to 1,474 s each on 8 vCPUs (AMD EPYC 9755).", "r²SCAN single point, with a search for lower electronic states, in the DFT code (108 atoms): 371 s on 16 vCPUs (AMD EPYC).", "PBEsol single point, with a search for lower electronic states, in the DFT code (108 atoms): 311 s on 8 vCPUs (AMD EPYC).", "RPBE single point, with a search for lower electronic states, in the DFT code (108 atoms): 339 s on 8 vCPUs (AMD EPYC)."]}